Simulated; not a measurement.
{"material": "Fm-3m Au(111) on P6₃/mmc K₃Bi(0001)", "family": "metals on semiconductors and insulators", "design": {"substrate": "K3Bi", "film": "Au", "fit": 1}, "method": "One abrupt interface between two stoichiometric slabs in vacuum, at 0 K, with the film strained to the substrate. Indices are on the axes of each space group's standard setting. Each crystal was relaxed beforehand in r²SCAN+rVV10 in VASP. The learned potential PET-MAD ranked its faces and endings, and with D3 chose the arrangement, and but for magnetic metals and some other magnets set the film's thinning and inner displacements and each slab's far face, which DFT holds as they are. r²SCAN+rVV10 in our DFT code (PAW, 480 eV, dipole correction) relaxed up to 6 Å on each side of the interface, and the same atoms of each slab alone, for up to three pairs of endings. The values are those of the pair with the highest work of separation less the cost of its two cuts, which is the potential's less what the bare slabs gain in DFT. Band edges are those of the unstrained bulk crystals in HSE06, plus any spin–orbit shift, lined up by the atoms' potentials in each slab's middle, and followed to the interface along any field there. The spin–orbit shifts of K₃Bi are HSE06's own, on that build. They're how far the whole zone's edges move, against the mean potential, when the coupling is turned on.", "check_against_measurements": {"summary": "The barriers were compared with published measurements on 249 pairs, whatever face was measured and with a pair's two barriers related by its measured gap, and were 0.45 eV off for electrons and 0.53 for holes (root mean square), with the largest misses on wide gaps. Their differences between two substrates under one metal beat predicting none, though for electrons only narrowly without the gaps of over 5 eV, but those between two metals on one substrate didn't: they were 0.44 eV off against 0.38, though 70% of those measured at 0.2 eV or more had the right sign. The works were compared with those of 62 pairs, mostly from liquid drops on ceramics or glass and then raised by 28% (the median by which the solid metals' calculated surface energies exceed their liquids' measured surface tensions), and were 0.76 J/m² too high on average, most of all on nitrides, SiC and diamond, and their differences were worse than predicting none (1.04 against 0.54 J/m²). The dipole is unchecked. Where two metals' barriers were calculated to differ by 0.65 eV or more, the measured difference was typically a third of that, so a ranking of metals is the calculation's, and may not hold in real contacts. The 25 electron barriers that were calculated at 0.6 eV or less, with 1.5 eV or more for holes, were 0.5 eV too low on average. About a fifth of the library was added after this comparison: most of its magnets, ordered alloys and semimetals, every crystal of over 24 atoms, and those with Pr, Nd or a noble gas. Eleven electron barriers with those metals, seven of them Cr's, were then 0.77 eV off, or 0.43 without Cr on BN, which was 2.2 eV too low. Three more were stopped unfinished.", "properties": {"electron barrier": {"bar": "missed, with an error in a change of substrate of 0.63 eV, against a bar of 0.40 and 1.31 for predicting no change", "least_change_taken_as_resolved": "0.65 eV"}, "hole barrier": {"bar": "missed, with an error in a change of substrate of 0.80 eV, against a bar of 0.40 and 1.71 for predicting no change", "least_change_taken_as_resolved": "0.8 eV"}}, "failed": {"a barrier's change between two metals on one substrate": "an error of 0.44 eV, against a bar of 0.40 and 0.38 for predicting no change", "work of separation": "an error in a change of 1.04 J/m², against a bar of 0.45 and 0.54 for predicting no change"}}, "known_limit": "Against measurements of liquid metals on crystals with a gap, this method's works of separation did worse than predicting no change. They are those of ideal, clean faces, and can be many times the measured ones, above all on diamond, SiC and nitrides.", "warnings": ["Nothing tests how far the two crystals would react in time, or whether this interface could be grown. Other faces, endings or oxygen contents can give very different values."], "caution": "Some of these results are doubtful; see the notes after them.", "substrate": {"formula": "K3Bi", "space_group": "P6_3/mmc", "lattice_lengths_A": [6.129, 6.129, 10.856], "face": "(0001)", "cells_in_the_ending": 1, "outer_planes_before_relaxing": "K, KBi at 1.8 Å", "on_the_relaxed_bare_face": "each element's outermost atom lies at a depth of 0.0 Å for K and 1.8 Å for Bi", "hse06_gap_eV": 0.06, "r2scan_rvv10_gap_without_spin_orbit_coupling_eV": 0.44, "spin_orbit_coupling_included": true, "bare_ionisation_energy_eV": 2.25, "bare_electron_affinity_eV": 2.19}, "film": {"formula": "Au", "space_group": "Fm-3m", "lattice_lengths_A": [4.112, 4.112, 4.112], "face": "(111)", "cells_in_the_ending": 1, "outer_planes_before_relaxing": "Au, Au at 2.4 Å", "note": "The lattice lengths are the unstrained crystal's, and the bare levels the strained film's.", "bare_work_function_eV": 5.23}, "fit": "13 cells of Au(111) on 3 of K₃Bi(0001), with [3-41] along [1-100], in 97.6 Å² and 125 atoms; the film is strained by +1.3% and +1.3% in the plane and −1.8% along its normal", "values": {"electron_barrier_eV": -0.53, "hole_barrier_eV": 0.6, "work_of_separation_J_per_m2": 0.95, "shortest_distance_across_A": 2.83, "interface_dipole_eV": 3.57}, "standard_errors": {"electron_barrier_eV": 0.53, "hole_barrier_eV": 0.53, "interface_dipole_eV": 0.53}, "definitions": {"electron_barrier_eV": "The substrate's conduction edge less the Fermi level.", "hole_barrier_eV": "The Fermi level less the substrate's valence edge.", "work_of_separation_J_per_m2": "The energy to part the interface into two relaxed slabs, with the film still strained.", "shortest_distance_across_A": "The shortest distance between an atom of the substrate and one of the film.", "interface_dipole_eV": "How far joining raises the film's levels against the substrate's, from where a common vacuum level puts them.", "standard_errors": "Rough allowances for tied endings, a field in a slab, charge in r²SCAN's bands or a semimetal's gap on the k-mesh. They aren't statistical, and leave out the method's own error."}, "search": ["the learned potential PET-MAD, with D3's dispersion, relaxed 32 placings, and has a work of separation of 0.87 J/m² for this one", "K₃Bi ends, before relaxing and in one cell of its face, in K, KBi at 1.8 Å"], "other_endings": [], "bonding": "shortest distance across 2.83 Å (Au–Bi, the film's atom first); contacts within 1.17 times their covalent radii and 0.7 Å of both atoms' shortest: Au–Bi 4.1 per nm² at 2.83–2.84 Å, Au–K 16.4 per nm² at 3.13–3.78 Å", "structure": {"cell_A": [[0.0, 10.615, 0.0], [-9.193, -5.308, 0.0], [0.0, 0.0, 50.4]], "symbols": "K K Bi K K K Bi K K K Bi K K K Bi K K K Bi K K K Bi K K K Bi K K K Bi K K K Bi K K K Bi K K K Bi K K K Bi K K K Bi K K K Bi K K K Bi K Au Au Au Au Au Au Au Au Au Au Au Au Au Au Au Au Au Au Au Au Au Au Au Au Au Au Au Au Au Au Au Au Au Au Au Au Au Au Au Au Au Au Au Au Au Au Au Au Au Au Au Au Au Au Au Au Au Au Au Au Au Au Au Au Au", "substrate_atoms": 60, "positions_from_the_learned_potential_A": [[-6.12, 3.54, 6.51], [-6.12, 0.0, 8.35], [-3.06, 1.77, 8.28], [-6.13, 3.54, 10.16], [-3.06, 1.77, 11.96], [-6.13, -0.0, 13.78], [-6.13, 3.54, 13.78], [-3.06, 1.77, 15.59], [-6.13, 3.54, 17.39], [-6.13, -0.0, 19.21], [-3.06, 1.77, 19.21], [-6.13, 3.54, 21.02], [-3.06, 1.77, 22.82], [-6.13, -0.0, 24.64], [-6.13, 3.54, 24.64], [-3.06, 1.77, 26.45], [-6.6, 3.88, 28.34], [-6.25, 0.05, 31.4], [-3.07, 1.78, 32.16], [-6.14, 3.75, 31.95], [-9.19, -1.77, 6.51], [-9.19, 5.31, 8.35], [-6.12, -3.53, 8.28], [-0.0, 3.54, 10.16], [-6.13, -3.54, 11.96], [0.0, 0.0, 13.78], [-0.0, 3.54, 13.78], [-6.13, -3.54, 15.59], [-0.0, 3.54, 17.39], [0.0, 0.0, 19.21], [-6.13, -3.54, 19.21], [-0.0, 3.54, 21.02], [-6.13, -3.54, 22.82], [0.0, 0.0, 24.64], [-0.0, 3.54, 24.64], [-6.13, -3.54, 26.45], [-8.66, -1.52, 28.32], [-9.18, 5.21, 31.39], [-6.14, -3.54, 29.96], [-9.02, -1.87, 31.92], [-3.06, 8.85, 6.51], [-3.06, 5.31, 8.35], [-9.19, 1.77, 8.28], [-3.07, -1.77, 10.16], [-0.0, 7.08, 11.96], [-3.06, 5.31, 13.78], [-3.06, 8.85, 13.78], [-0.0, 7.08, 15.59], [-3.06, 8.85, 17.39], [-3.06, 5.31, 19.21], [-0.0, 7.08, 19.21], [-3.06, 8.85, 21.02], [-0.0, 7.08, 22.82], [-3.06, 5.31, 24.64], [-3.06, 8.85, 24.64], [-0.0, 7.08, 26.45], [-3.12, 8.26, 28.33], [-3.01, 5.37, 31.38], [-0.01, 7.08, 30.15], [-3.26, -1.86, 31.92], [-6.59, -1.89, 43.89], [-7.05, -0.26, 41.51], [-5.41, -0.67, 39.18], [-6.61, -1.91, 36.9], [-7.17, -0.5, 34.45], [-3.76, -1.08, 43.89], [-4.23, 0.56, 41.51], [-2.58, 0.15, 39.18], [-3.67, -1.07, 36.72], [-4.41, 0.54, 34.35], [-4.46, 6.68, 43.89], [-4.93, -2.3, 41.51], [-3.28, 7.9, 39.18], [-4.45, 6.69, 36.9], [-5.01, -2.3, 34.53], [-0.93, -0.26, 43.89], [-1.4, 1.37, 41.51], [-8.94, -4.34, 39.18], [-0.91, -0.16, 36.84], [-1.31, 1.2, 34.35], [-1.64, 7.5, 43.89], [-2.1, 9.13, 41.51], [-0.46, 8.72, 39.18], [-1.62, 7.42, 36.89], [-1.64, 8.92, 34.58], [-2.34, 4.64, 43.89], [-2.81, 6.27, 41.51], [-1.16, 5.86, 39.18], [-2.43, 4.6, 36.83], [-2.9, 6.46, 34.42], [-7.29, 5.86, 43.89], [-7.76, -3.12, 41.51], [-6.11, -3.53, 39.18], [-7.27, 5.84, 36.9], [-7.74, -3.24, 34.51], [-8.0, 3.01, 43.89], [-8.47, 4.64, 41.51], [-6.82, 4.23, 39.18], [-8.08, 3.02, 36.9], [-8.25, 4.61, 34.44], [-8.71, 0.15, 43.89], [-9.18, 1.78, 41.51], [-7.53, 1.37, 39.18], [-8.65, 0.2, 36.89], [-0.08, 7.1, 33.0], [-0.22, 2.6, 43.89], [-0.69, 4.23, 41.51], [-8.23, -1.49, 39.18], [-0.28, 2.67, 36.71], [-0.74, 4.76, 34.57], [-5.17, 3.82, 43.89], [-5.64, 5.45, 41.51], [-3.99, 5.05, 39.18], [-5.21, 3.71, 36.71], [-5.57, 5.5, 34.53], [-5.88, 0.96, 43.89], [-6.35, 2.6, 41.51], [-4.7, 2.19, 39.18], [-5.81, 0.89, 36.83], [-6.87, 2.22, 34.57], [-3.05, 1.78, 43.89], [-3.52, 3.41, 41.51], [-1.87, 3.01, 39.18], [-3.06, 1.78, 36.73], [-3.42, 3.58, 34.34]], "relaxed_positions_A": [[-6.12, 3.54, 6.51], [-6.12, 0.0, 8.35], [-3.06, 1.77, 8.28], [-6.13, 3.54, 10.16], [-3.06, 1.77, 11.96], [-6.13, 0.0, 13.78], [-6.13, 3.54, 13.78], [-3.06, 1.77, 15.59], [-6.13, 3.54, 17.39], [-6.13, 0.0, 19.21], [-3.06, 1.77, 19.21], [-6.13, 3.54, 21.02], [-3.06, 1.77, 22.82], [-6.13, 0.0, 24.64], [-6.13, 3.54, 24.64], [-3.06, 1.77, 26.45], [-6.58, 3.86, 28.3], [-6.27, 0.07, 31.43], [-3.05, 1.78, 32.18], [-6.11, 3.77, 31.97], [-9.19, -1.77, 6.51], [-9.19, 5.31, 8.35], [-6.12, -3.53, 8.28], [-0.0, 3.54, 10.16], [-6.13, -3.54, 11.96], [0.0, 0.0, 13.78], [0.0, 3.54, 13.78], [-6.13, -3.54, 15.59], [0.0, 3.54, 17.39], [0.0, 0.0, 19.21], [-6.13, -3.54, 19.21], [0.0, 3.54, 21.02], [-6.13, -3.54, 22.82], [0.0, 0.0, 24.64], [0.0, 3.54, 24.64], [-6.13, -3.54, 26.45], [-8.7, -1.54, 28.3], [-9.18, 5.2, 31.4], [-6.14, -3.53, 29.98], [-9.0, -1.88, 31.95], [-3.06, 8.85, 6.51], [-3.06, 5.31, 8.35], [-9.19, 1.77, 8.28], [-3.07, -1.77, 10.16], [0.0, 7.08, 11.96], [-3.06, 5.31, 13.78], [-3.06, 8.85, 13.78], [0.0, 7.08, 15.59], [-3.06, 8.85, 17.39], [-3.06, 5.31, 19.21], [0.0, 7.08, 19.21], [-3.06, 8.85, 21.02], [0.0, 7.08, 22.82], [-3.06, 5.31, 24.64], [-3.06, 8.85, 24.64], [0.0, 7.08, 26.45], [-3.12, 8.3, 28.28], [-2.95, 5.39, 31.38], [-0.02, 7.1, 30.08], [-3.3, -1.87, 31.88], [-6.57, -1.93, 43.84], [-7.04, -0.3, 41.46], [-5.39, -0.71, 39.13], [-6.61, -1.96, 36.88], [-7.21, -0.58, 34.47], [-3.74, -1.11, 43.84], [-4.21, 0.52, 41.46], [-2.56, 0.11, 39.13], [-3.64, -1.08, 36.72], [-4.47, 0.6, 34.34], [-4.45, 6.64, 43.84], [-4.92, -2.34, 41.46], [-3.27, 7.87, 39.13], [-4.44, 6.7, 36.88], [-5.01, -2.24, 34.52], [-0.92, -0.3, 43.84], [-1.38, 1.33, 41.46], [-8.93, -4.38, 39.13], [-0.89, -0.17, 36.82], [-1.29, 1.18, 34.34], [-1.62, 7.46, 43.84], [-2.09, 9.09, 41.46], [-0.44, 8.68, 39.13], [-1.58, 7.39, 36.85], [-1.67, 8.93, 34.55], [-2.33, 4.6, 43.84], [-2.8, 6.23, 41.46], [-1.15, 5.83, 39.13], [-2.42, 4.6, 36.81], [-2.97, 6.51, 34.44], [-7.28, 5.83, 43.84], [-7.75, -3.16, 41.46], [-6.1, -3.56, 39.13], [-7.25, 5.79, 36.88], [-7.72, -3.3, 34.51], [-7.99, 2.97, 43.84], [-8.46, 4.6, 41.46], [-6.81, 4.19, 39.13], [-8.05, 2.99, 36.88], [-8.26, 4.56, 34.46], [-8.69, 0.11, 43.84], [-9.16, 1.74, 41.46], [-7.52, 1.34, 39.13], [-8.65, 0.17, 36.87], [-0.05, 7.22, 32.9], [-0.21, 2.56, 43.84], [-0.68, 4.19, 41.46], [-8.22, -1.52, 39.13], [-0.28, 2.69, 36.68], [-0.75, 4.97, 34.52], [-5.16, 3.78, 43.84], [-5.63, 5.42, 41.46], [-3.98, 5.01, 39.13], [-5.19, 3.66, 36.69], [-5.56, 5.48, 34.55], [-5.87, 0.93, 43.84], [-6.33, 2.56, 41.46], [-4.69, 2.15, 39.13], [-5.81, 0.85, 36.81], [-6.93, 2.13, 34.53], [-3.04, 1.74, 43.84], [-3.51, 3.38, 41.46], [-1.86, 2.97, 39.13], [-3.03, 1.77, 36.68], [-3.35, 3.63, 34.32]], "largest_force_eV_per_A": 0.055}, "notes_on_the_results": {"warnings": ["Spin–orbit coupling may close or invert K₃Bi's gap, so its edges may be out by a few tenths of an eV.", "The Fermi level has reached r²SCAN's own conduction band, whose carriers hold it back, so the barriers are less sure. The edges are read just behind the relaxed atoms.", "A negative barrier's size isn't reliable, since the edges were corrected after the charge had settled, and the k-mesh misses the band's extremum. It means that there is little or no barrier, and that the other is about the gap.", "The joined cell has rearranged, moving an atom of Bi in K₃Bi by 2.1 Å and an atom of Au in Au by 1.6 Å, and another search could end elsewhere.", "The comparison with measurements had no search of the whole zone, and took every spin–orbit shift from r²SCAN, so it doesn't test how the edges of K₃Bi are found here."]}, "run_times": ["structure search with the learned potential PET-MAD and D3 (125 atoms): 282 s on 16 vCPUs (AMD EPYC).", "r²SCAN+rVV10 potentials and edges of a bulk crystal in our DFT code (8 atoms): 8 s on 16 vCPUs (AMD EPYC).", "HSE06 band edges of a bulk crystal in our DFT code (8 atoms): 17 s on 16 vCPUs (AMD EPYC).", "r²SCAN+rVV10 relaxation of a slab in our DFT code, 3 runs (60 to 125 atoms): 34 to 573 s each on 16 vCPUs (AMD EPYC).", "r²SCAN+rVV10 single point of a slab in our DFT code (125 atoms): 186 s on 60 vCPUs (AMD EPYC).", "r²SCAN+rVV10 single point of a slab in our DFT code, 2 runs (60 to 65 atoms): 90 to 100 s each on 16 vCPUs (AMD EPYC).", "HSE06 band edges of K₃Bi, at listed points and over the zone, in our DFT code (8 atoms): 13 s on 16 vCPUs (Intel Xeon).", "HSE06 band edges of K₃Bi over the zone, without and with spin–orbit coupling, each started from r²SCAN, in our DFT code (8 atoms): 55 s on 16 vCPUs (Intel Xeon)."]}